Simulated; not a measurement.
{"property": "how strain changes a point defect's energies", "host": "α-Al2O3", "formula": "Al2O3", "defect": "Cl on a site of O paired with N on a site of O", "symbol": "Cl_O–N_O", "method": "Plane-wave PAW DFT, in a supercell of 190 sites with one k-point away from Γ, Gaussian smearing of 0.01 eV and no symmetry, at 0 K and without vibrations, dispersion or spin–orbit coupling. Each charge starts from its own lowest site, structure and spin, which a search of many sites, rebonded shapes and random moves had found in r²SCAN and HSE06, without strain and with an older build. HSE06 relaxed the atoms to 0.005 eV/Å without strain, and to 0.01 at each strain of the series. DD-r²SCAN and r²SCAN each moved the atoms again, without strain. Each method has its own lattice and elastic constants, and its cutoff's middle is 510 eV in HSE06, 570 eV in DD-r²SCAN and 570 eV in r²SCAN. DD-r²SCAN is a dielectric-dependent global hybrid on r²SCAN, whose 32.2% of exact exchange is the inverse of r²SCAN's optical permittivity. G₀W₀ gives only the slope of the host's gap, on r²SCAN's orbitals and lattice and among 4×4×4 k-points. Each relaxed cell was searched for lower electronic states, with an open shell's net spin held. A strained one starts from the unstrained structure and magnetic order, so another form may come lower under strain. Dipoles come from the stress less the perfect supercell's, averaged over the defect's own symmetry. Charged formation energies have Kumagai and Oba's correction, with r²SCAN's static permittivity and its slope in the strain. Their dipoles take the band edge's own slope, in place of the program's estimated offset.", "known_error": "Against measurements, and as a share of their mean size, HSE06 missed the volumes of 12 dopants in Si, Ge, GaAs and diamond by 20% on average, the pressure shifts of 16 levels in Si, Ge, GaAs and InP by 19%, and the traceless dipoles of 6 defects in Si and diamond by 26%, with every clear sign right. Most of those levels' shifts are largely the band's own. No other host was checked, and so no oxide or nitride.", "definitions": "Strain and stress are positive in tension. The conventional cell's a lies along x and its b in the plane of x and y, and tensors are listed as xx, yy, zz, yz, xz and xy. The elastic dipole is minus the formation energy's slope in the strain, with the atoms' chemical potentials fixed. The relaxation volume is that energy's slope in the pressure, where 1 Å³ is 6.24 meV/GPa. It's the crystal's change of volume at a fixed number of sites. An atom's listed neighbours are only its nearest, and may leave out bonds that are over about a tenth longer. A charged defect's values depend on where its electrons go, and have the Fermi level tied to the valence band's top unless they name the conduction band. Where a strain splits either edge, dipoles and slopes take its mean, while the series takes the highest valence state and the lowest conduction one. Under biaxial strain the crystal is a film on the named plane with a free face, and under uniaxial stress a bar along the named direction with free sides, both by linear elasticity. Slopes are for the printed orientation under each equivalent plane or direction. The series takes at each sign the one that lowers the energy most, as if the defect could turn. Each charge is oriented and turned by itself, so the difference of two charges' printed slopes needn't be a level's. The values hold only for the printed form and its copies under the host's symmetry. Any form on an unlike site or along an unlike bond wasn't strained, though it can lie close in energy and have slopes of the other sign.", "notes": ["By the search it can also take the charge +4, at which it wasn't strained.", "All the methods share a supercell and k-point that needn't have the host's symmetry. Where an unpaired electron has nearly equal orbitals to choose from, that can pick one or turn the dipole."], "host_crystal": {"space_group": "R-3c", "a_b_c_Å": {"HSE06": [4.753, 4.753, 12.98], "DD-r²SCAN": [4.719, 4.719, 12.89], "r²SCAN": [4.759, 4.759, 12.996]}, "volume_per_atom_Å3": {"HSE06": 8.46, "DD-r²SCAN": 8.29, "r²SCAN": 8.5}, "bulk_modulus_GPa": {"HSE06": 258, "DD-r²SCAN": 277, "r²SCAN": 255}, "elastic_constants_in_HSE06_GPa": {"C11": 500, "C12": 166, "C13": 121, "C14": 21, "C24": -21, "C33": 503, "C44": 150, "C56": 21, "C66": 167}, "band_gap_eV": {"HSE06": 8.17, "DD-r²SCAN": 10.51, "r²SCAN": 7.15}, "gap_under_pressure_meV_per_GPa": {"HSE06": 51.3, "DD-r²SCAN": 50.2, "r²SCAN": 49.6, "G₀W₀": 56.8}, "dipole_to_add_per_unit_charge_for_the_conduction_band_in_HSE06_eV": [17.6, 17.6, 5.3, 0.0, 0.0, 0.0]}, "states": [{"charge": 2, "net_spin_μB": 0, "structure_in_HSE06": {"point_group_within_0.1_Å": "1", "in_words": "One N has 1 Cl at 1.76 Å and 3 Al at 1.98 to 2.10 Å, and lies 0.26 Å from a site of O, which in the perfect crystal has 4 neighbours at a mean 1.91 Å. One Cl has 1 N at 1.76 Å and 3 Al at 2.14 to 2.30 Å, and lies 0.76 Å from a site of O, which in the perfect crystal has 4 neighbours at a mean 1.91 Å. The host's other largest moves are Al by 0.55 Å and Al by 0.36 Å.", "nearest_atoms_Å": ["N -0.53 -0.10 0.69", "Cl 0.53 0.10 -0.69", "Al -2.38 -0.02 0.00", "Al 0.14 1.39 1.84", "Al -0.22 -1.88 -0.38", "Al -0.09 1.55 -2.27", "Al 2.61 -0.12 0.26"]}, "Bader_charges_and_volumes_in_HSE06": "N -1.40 e and 11.6 Å³; Cl -0.41 e and 15.0 Å³; the perfect host's Al +2.59 e and 3.1 Å³; the perfect host's O -1.72 e and 12.0 Å³", "elastic_dipole_eV": {"HSE06": [19.0, 19.7, 30.4, -4.9, 9.3, -1.3], "DD-r²SCAN": [20.3, 20.9, 31.7, -5.2, 10.1, -1.3], "r²SCAN": [19.4, 20.0, 30.8, -4.9, 9.6, -1.1]}, "relaxation_volume_Å3": {"HSE06": 14.5, "DD-r²SCAN": 14.2, "r²SCAN": 14.8}, "relaxation_volume_with_the_Fermi_level_at_the_conduction_band_Å3": {"HSE06": 30.9, "DD-r²SCAN": 30.3, "r²SCAN": 30.7}, "slopes_of_the_formation_energy": {"meV_per_%_of_biaxial_strain": {"(0 0 1)": {"HSE06": -241, "DD-r²SCAN": -260, "r²SCAN": -249}}, "meV_per_%_of_strain_under_uniaxial_stress": {"[1 0 0]": {"HSE06": -88, "DD-r²SCAN": -97, "r²SCAN": -93}, "[0 1 0]": {"HSE06": -112, "DD-r²SCAN": -120, "r²SCAN": -113}, "[1 1 0]": {"HSE06": -53, "DD-r²SCAN": -58, "r²SCAN": -57}}}}, {"charge": 1, "net_spin_μB": 1, "structure_in_HSE06": {"point_group_within_0.04_Å": "1", "in_words": "One N has 4 Al at 1.91 to 2.02 Å, and lies on a site of O, which in the perfect crystal has 4 neighbours at a mean 1.91 Å. One Cl has 4 Al at 2.14 to 2.32 Å, and lies 0.22 Å from a site of O, which in the perfect crystal has 4 neighbours at a mean 1.91 Å. The host's other largest moves are Al by 0.42 Å and Al by 0.35 Å. The largest moments, in μB, are 0.70 on N.", "nearest_atoms_Å": ["N -0.75 -0.07 1.06", "Cl 0.75 0.07 -1.06", "Al -2.41 0.10 0.15", "Al 0.03 1.47 1.91", "Al 0.10 -1.30 2.42", "Al -0.22 -1.61 -0.15", "Al -0.15 1.69 -2.15", "Al 2.52 0.03 0.33", "Al 2.51 0.11 -2.56"]}, "Bader_charges_and_volumes_in_HSE06": "N -1.72 e and 12.9 Å³; Cl -0.90 e and 16.3 Å³", "elastic_dipole_eV": {"HSE06": [19.1, 19.8, 26.3, -6.1, 4.0, -0.5], "DD-r²SCAN": [20.5, 21.2, 28.0, -6.5, 4.3, -0.6], "r²SCAN": [19.3, 19.8, 26.5, -6.1, 4.0, -0.5]}, "relaxation_volume_Å3": {"HSE06": 13.6, "DD-r²SCAN": 13.5, "r²SCAN": 13.8}, "relaxation_volume_with_the_Fermi_level_at_the_conduction_band_Å3": {"HSE06": 21.8, "DD-r²SCAN": 21.6, "r²SCAN": 21.8}, "slopes_of_the_formation_energy": {"meV_per_%_of_biaxial_strain": {"(0 0 1)": {"HSE06": -262, "DD-r²SCAN": -282, "r²SCAN": -266}}, "meV_per_%_of_strain_under_uniaxial_stress": {"[1 0 0]": {"HSE06": -99, "DD-r²SCAN": -108, "r²SCAN": -102}, "[0 1 0]": {"HSE06": -100, "DD-r²SCAN": -109, "r²SCAN": -101}, "[1 1 0]": {"HSE06": -76, "DD-r²SCAN": -82, "r²SCAN": -78}}}}, {"charge": 0, "net_spin_μB": 0, "structure_in_HSE06": {"point_group_within_0.1_Å": "1", "in_words": "One Cl has 4 Al at 2.10 to 2.27 Å, and lies 0.18 Å from a site of O, which in the perfect crystal has 4 neighbours at a mean 1.91 Å. One N has 4 Al at 1.83 to 1.92 Å, and lies on a site of O, which in the perfect crystal has 4 neighbours at a mean 1.91 Å. The host's other largest moves are Al by 0.35 Å and Al by 0.34 Å.", "nearest_atoms_Å": ["Cl -1.13 -0.71 0.00", "N 1.13 0.71 0.00", "Al 2.06 -0.65 0.79", "Al 2.10 2.06 -0.78", "Al -0.14 0.78 -1.40", "Al -0.18 0.81 1.39", "Al -2.97 -0.70 1.02", "Al -0.16 -2.31 -1.00"]}, "Bader_charges_and_volumes_in_HSE06": "Cl -0.94 e and 16.3 Å³; N -2.40 e and 14.0 Å³", "elastic_dipole_eV": {"HSE06": [21.8, 23.5, 21.6, 3.5, -6.6, -0.4], "DD-r²SCAN": [23.3, 25.0, 23.1, 3.7, -7.0, -0.4], "r²SCAN": [21.9, 23.5, 21.7, 3.5, -6.6, -0.4]}, "relaxation_volume_Å3": {"HSE06": 13.8, "DD-r²SCAN": 13.8, "r²SCAN": 14.0}, "slopes_of_the_formation_energy": {"meV_per_%_of_biaxial_strain": {"(0 0 1)": {"HSE06": -349, "DD-r²SCAN": -371, "r²SCAN": -351}}, "meV_per_%_of_strain_under_uniaxial_stress": {"[1 0 0]": {"HSE06": -105, "DD-r²SCAN": -113, "r²SCAN": -107}, "[0 1 0]": {"HSE06": -125, "DD-r²SCAN": -133, "r²SCAN": -126}, "[1 1 0]": {"HSE06": -137, "DD-r²SCAN": -147, "r²SCAN": -139}}}}], "levels": [{"transition": "(+2/+1)", "above_the_valence_band_eV": {"HSE06": 1.13, "DD-r²SCAN": 1.89, "r²SCAN": 0.19}, "growth_of_its_distance_from_the_valence_band_meV_per_GPa": {"HSE06": -5, "DD-r²SCAN": -4, "r²SCAN": -6}, "growth_of_its_distance_from_the_conduction_band_meV_per_GPa": {"HSE06": 57, "DD-r²SCAN": 54, "r²SCAN": 56}}, {"transition": "(+1/0)", "notes": ["These charges' lowest forms are different centres, on unlike sites, along unlike axes or with their parts exchanged. So this level and its shifts hold only if the defect can move from one to the other."], "above_the_valence_band_eV": {"HSE06": 2.63, "DD-r²SCAN": 3.85, "r²SCAN": 1.91}, "growth_of_its_distance_from_the_valence_band_meV_per_GPa": {"HSE06": 1, "DD-r²SCAN": 1, "r²SCAN": 1}, "growth_of_its_distance_from_the_conduction_band_meV_per_GPa": {"HSE06": 50, "DD-r²SCAN": 49, "r²SCAN": 48}}], "agreement_of_the_methods": "Each of the defect's volumes and slopes has 3 methods. Of the 20 that aren't close to zero, they agree on every sign, and their range is a median 7% of the largest size. They agree on the order of the charges' volumes.", "series_in_HSE06": {"hydrostatic_pressure": {"volume_change_%": [-1.5, 0.0, 1.5], "pressure_GPa": [3.99, 0.0, -3.74], "band_gap_eV": [8.369, 8.17, 7.973], "charge_+2": {"change_in_formation_energy_meV": [350, 0, -346], "the_same_at_the_conduction_band_meV": [748, 0, -740], "mean_distance_from_N_to_its_1_nearest_Cl_Å": [1.751, 1.756, 1.761], "mean_distance_from_Cl_to_its_1_nearest_N_Å": [1.751, 1.756, 1.761]}, "charge_+1": {"change_in_formation_energy_meV": [331, 0, -324], "the_same_at_the_conduction_band_meV": [530, 0, -521], "mean_distance_from_N_to_its_4_nearest_Al_Å": [1.956, 1.966, 1.977], "mean_distance_from_Cl_to_its_4_nearest_Al_Å": [2.201, 2.214, 2.226]}, "charge_0": {"change_in_formation_energy_meV": [338, 0, -330], "mean_distance_from_Cl_to_its_4_nearest_Al_Å": [2.181, 2.193, 2.205], "mean_distance_from_N_to_its_4_nearest_Al_Å": [1.861, 1.869, 1.877]}, "(+2/+1)_above_the_valence_band_eV": [1.112, 1.13, 1.152], "(+1/0)_between_different_centres_above_the_valence_band_eV": [2.64, 2.633, 2.627]}, "biaxial_strain_on_(0 0 1)": {"strain_%": [-2.0, -1.0, 0.0, 1.0, 2.0], "stress_GPa": [-13.01, -6.29, 0.0, 5.88, 11.37], "volume_change_per_unit_strain": 1.52, "band_gap_eV": [8.594, 8.408, 8.17, 7.843, 7.519], "rise_of_the_valence_top_beyond_its_mean_slope_meV": [222, 88, 0, -2, -6], "charge_+2": {"change_in_formation_energy_meV": [920, 414, 0, -242, -492], "the_same_at_the_conduction_band_meV": [1768, 890, 0, -896, -1794], "mean_distance_from_N_to_its_1_nearest_Cl_Å": [1.747, 1.752, 1.756, 1.76, 1.765], "mean_distance_from_Cl_to_its_1_nearest_N_Å": [1.747, 1.752, 1.756, 1.76, 1.765]}, "charge_+1": {"change_in_formation_energy_meV": [748, 350, 0, -262, -524], "the_same_at_the_conduction_band_meV": [1172, 587, 0, -588, -1175], "mean_distance_from_N_to_its_4_nearest_Al_Å": [1.942, 1.954, 1.966, 1.979, 1.992], "mean_distance_from_Cl_to_its_4_nearest_Al_Å": [2.186, 2.2, 2.214, 2.228, 2.243]}, "charge_0": {"change_in_formation_energy_meV": [711, 352, 0, -346, -686], "mean_distance_from_Cl_to_its_4_nearest_Al_Å": [2.167, 2.179, 2.193, 2.207, 2.221], "mean_distance_from_N_to_its_4_nearest_Al_Å": [1.853, 1.861, 1.869, 1.877, 1.884]}, "(+2/+1)_above_the_valence_band_eV": [0.958, 1.066, 1.13, 1.111, 1.098], "(+1/0)_between_different_centres_above_the_valence_band_eV": [2.596, 2.636, 2.633, 2.549, 2.472]}, "uniaxial_stress_along_[1 0 0]_unless_another_is_named": {"strain_%": [-1.0, 0.0, 1.0], "stress_GPa": [-4.3, 0.0, 4.23], "volume_change_per_unit_strain": 0.53, "band_gap_eV": [8.242, 8.17, 8.053], "rise_of_the_valence_top_beyond_its_mean_slope_meV": [40, 0, 0], "charge_+2": {"direction": ["[1 1 0]", null, "[0 1 0]"], "change_in_formation_energy_meV": [129, 0, -112], "the_same_at_the_conduction_band_meV": [273, 0, -345], "mean_distance_from_N_to_its_1_nearest_Cl_Å": [1.754, 1.756, 1.755], "mean_distance_from_Cl_to_its_1_nearest_N_Å": [1.754, 1.756, 1.755]}, "charge_+1": {"direction": ["[1 1 0]", null, "[0 1 0]"], "change_in_formation_energy_meV": [116, 0, -99], "the_same_at_the_conduction_band_meV": [188, 0, -216], "mean_distance_from_N_to_its_4_nearest_Al_Å": [1.963, 1.966, 1.972], "mean_distance_from_Cl_to_its_4_nearest_Al_Å": [2.21, 2.214, 2.217]}, "charge_0": {"direction": ["[1 0 0]", null, "[1 1 0]"], "change_in_formation_energy_meV": [106, 0, -137], "mean_distance_from_Cl_to_its_4_nearest_Al_Å": [2.189, 2.193, 2.199], "mean_distance_from_N_to_its_4_nearest_Al_Å": [1.867, 1.869, 1.872]}, "(+2/+1)_above_the_valence_band_eV": [1.117, 1.13, 1.143], "(+1/0)_between_different_centres_above_the_valence_band_eV": [2.623, 2.633, 2.595]}}, "run_times": ["HSE06 relaxation and search for lower states of the perfect supercell, in the DFT code (190 atoms): 35 s on one H200.", "HSE06 relaxation and search for lower states, in the DFT code, 3 runs (190 atoms): 25 to 36 s each on one H100.", "HSE06 relaxations and searches for lower states under strain of the perfect supercell, in the DFT code (190 atoms): 43 s on one H100.", "HSE06 relaxations and searches for lower states under strain of the perfect supercell, in the DFT code, 4 runs (190 atoms): 38 to 74 s each on one H200.", "HSE06 relaxations and searches for lower states under strain, in the DFT code, 3 runs (190 atoms): 178 to 189 s each on one H100.", "DD-r²SCAN relaxation and search for lower states of the perfect supercell, in the DFT code (190 atoms): 36 s on one H200.", "DD-r²SCAN relaxation and search for lower states, in the DFT code, 3 runs (190 atoms): 38 to 43 s each on one H100.", "r²SCAN relaxation and search for lower states of the perfect supercell, in the DFT code (190 atoms): 118 s on 8 vCPUs (AMD EPYC).", "r²SCAN relaxation and search for lower states, in the DFT code, 3 runs (190 atoms): 263 to 328 s each on 8 vCPUs (Intel Xeon)."]}